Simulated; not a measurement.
{"series": "The wires of Ta (bcc) along [100]", "what_changes": "the diameter, and with it the cross-section's shape and any surplus element", "about": "These values are gathered from the members' own records, and the series may have further members that aren't given here. A pair of members is compared in the methods that have both. The methods disagree on it if two put it in opposite orders, each by more than any stated margin, and it's otherwise too close to tell if one is within that margin. Signs are counted likewise. A percentage is null where the mean size is within the margin. Agreement between methods doesn't show that they're right.", "quantities": [{"quantity": "the ballistic conductance per area along [100], in 1/(fΩ m²)", "methods_and_checks": [{"for": ["0.46 nm, of Ta3", "0.65 nm, of Ta6", "0.79 nm, of Ta9", "1.06 nm, of Ta16", "1.32 nm, of Ta25", "1.52 nm, of Ta33"], "about": "Plane-wave DFT in VASP, for perfect, free-standing cuts through the crystal, relaxed in r²SCAN in their shortest repeat, and scaled to each other method's lattice. PBEsol+SOC has spin–orbit coupling. Sizes are nominal. The ballistic conductance counts the open channels at 300 K, and isn't a resistivity. It hasn't been checked against measurements."}, {"for": ["2.04 nm, of Ta60"], "about": "Plane-wave DFT in VASP, for perfect, free-standing cuts through the crystal, relaxed in r²SCAN in their shortest repeat, and scaled to each other method's lattice. Sizes are nominal. The ballistic conductance counts the open channels at 300 K, and isn't a resistivity. It hasn't been checked against measurements."}], "members": [{"member": "0.46 nm, of Ta3", "note": "It has moments in r²SCAN, unlike the bulk in these runs. r²SCAN tends to overestimate a metal's moments, so they may be too large or spurious. The methods differ by over half on the largest moment, which is part of their spread. In r²SCAN two starts ended in different states of the spins, and this is the lowest that we found. In PBEsol and PBEsol+SOC the conductance changes by over half within 0.1 eV of the chemical potential, so a small error in the levels would move it much.", "r²SCAN": 0.955, "PBEsol": 1.19, "RPBE": 1.14, "PBEsol+SOC": 1.08}, {"member": "0.65 nm, of Ta6", "PBEsol": 1.76, "RPBE": 1.81, "PBEsol+SOC": 1.76}, {"member": "0.79 nm, of Ta9", "note": "It has moments in r²SCAN, unlike the bulk in these runs. r²SCAN tends to overestimate a metal's moments, so they may be too large or spurious. The methods differ by over half on the largest moment, which is part of their spread. Its moments gain only 17 meV, on few k-points, and weren't checked on denser ones, which removed some such gains in other wires.", "r²SCAN": 1.6, "PBEsol": 1.89, "PBEsol+SOC": 1.64}, {"member": "1.06 nm, of Ta16", "note": "It has moments in r²SCAN, unlike the bulk in these runs. r²SCAN tends to overestimate a metal's moments, so they may be too large or spurious. Only r²SCAN's values are of a state with spin, as the other methods' final runs have none, which is part of their spread. In r²SCAN two starts ended in different states of the spins, and this is the lowest that we found.", "r²SCAN": 1.07, "PBEsol": 1.21, "RPBE": 1.17, "PBEsol+SOC": 1.13}, {"member": "1.32 nm, of Ta25", "note": "It has moments in r²SCAN, unlike the bulk in these runs. r²SCAN tends to overestimate a metal's moments, so they may be too large or spurious. The methods differ by over half on the largest moment, which is part of their spread.", "r²SCAN": 1.28, "PBEsol": 1.46, "RPBE": 1.26, "PBEsol+SOC": 1.39}, {"member": "1.52 nm, of Ta33", "note": "It has moments in r²SCAN, unlike the bulk in these runs. r²SCAN tends to overestimate a metal's moments, so they may be too large or spurious. The methods differ by over half on the largest moment, which is part of their spread. In r²SCAN two starts ended in different states of the spins, and this is the lowest that we found.", "r²SCAN": 1.13, "PBEsol": 1.17, "RPBE": 1.13, "PBEsol+SOC": 1.11}, {"member": "2.04 nm, of Ta60", "r²SCAN": 1.3, "PBEsol": 1.27, "RPBE": 1.26}]}, {"quantity": "the excess energy over the bulk and any surplus element, for the nominal surface, in J/m²", "methods_and_checks": [{"for": ["0.46 nm, of Ta3", "0.65 nm, of Ta6", "0.79 nm, of Ta9", "1.06 nm, of Ta16", "1.32 nm, of Ta25", "1.52 nm, of Ta33"], "about": "Plane-wave DFT in VASP, for perfect, free-standing cuts through the crystal, relaxed in r²SCAN in their shortest repeat, and scaled to each other method's lattice. PBEsol+SOC has spin–orbit coupling. Sizes are nominal. The ballistic conductance counts the open channels at 300 K, and isn't a resistivity. It hasn't been checked against measurements."}, {"for": ["2.04 nm, of Ta60"], "about": "Plane-wave DFT in VASP, for perfect, free-standing cuts through the crystal, relaxed in r²SCAN in their shortest repeat, and scaled to each other method's lattice. Sizes are nominal. The ballistic conductance counts the open channels at 300 K, and isn't a resistivity. It hasn't been checked against measurements."}], "members": [{"member": "0.46 nm, of Ta3", "note": "It has moments in r²SCAN, unlike the bulk in these runs. r²SCAN tends to overestimate a metal's moments, so they may be too large or spurious. The methods differ by over half on the largest moment, which is part of their spread. In r²SCAN two starts ended in different states of the spins, and this is the lowest that we found. In PBEsol and PBEsol+SOC the conductance changes by over half within 0.1 eV of the chemical potential, so a small error in the levels would move it much.", "r²SCAN": 2.93, "PBEsol": 3.03, "RPBE": 2.52}, {"member": "0.65 nm, of Ta6", "r²SCAN": 2.65, "PBEsol": 2.74, "RPBE": 2.29}, {"member": "0.79 nm, of Ta9", "note": "It has moments in r²SCAN, unlike the bulk in these runs. r²SCAN tends to overestimate a metal's moments, so they may be too large or spurious. The methods differ by over half on the largest moment, which is part of their spread. Its moments gain only 17 meV, on few k-points, and weren't checked on denser ones, which removed some such gains in other wires.", "r²SCAN": 2.74, "PBEsol": 2.83, "RPBE": 2.39}, {"member": "1.06 nm, of Ta16", "note": "It has moments in r²SCAN, unlike the bulk in these runs. r²SCAN tends to overestimate a metal's moments, so they may be too large or spurious. Only r²SCAN's values are of a state with spin, as the other methods' final runs have none, which is part of their spread. In r²SCAN two starts ended in different states of the spins, and this is the lowest that we found.", "r²SCAN": 2.64, "PBEsol": 2.73, "RPBE": 2.3}, {"member": "1.32 nm, of Ta25", "note": "It has moments in r²SCAN, unlike the bulk in these runs. r²SCAN tends to overestimate a metal's moments, so they may be too large or spurious. The methods differ by over half on the largest moment, which is part of their spread.", "r²SCAN": 2.71, "PBEsol": 2.8, "RPBE": 2.37}, {"member": "1.52 nm, of Ta33", "note": "It has moments in r²SCAN, unlike the bulk in these runs. r²SCAN tends to overestimate a metal's moments, so they may be too large or spurious. The methods differ by over half on the largest moment, which is part of their spread. In r²SCAN two starts ended in different states of the spins, and this is the lowest that we found.", "r²SCAN": 2.71, "PBEsol": 2.8, "RPBE": 2.36}, {"member": "2.04 nm, of Ta60", "r²SCAN": 2.71, "PBEsol": 2.79, "RPBE": 2.36}], "agreement": {"margin": 0.03, "all methods": {"on_each_member's_sign": {"agree": 7, "disagree": 0}, "on_each_pair's_order": {"agree": 14, "disagree": 0, "too_close_to_tell": 7}}, "PBEsol against r²SCAN": {"on_each_member's_sign": {"agree": 7, "disagree": 0}, "on_each_pair's_order": {"agree": 14, "disagree": 0, "too_close_to_tell": 7}, "mean_difference": 0.09, "mean_absolute_difference_as_percent_of_the_mean_size": 3.3, "mean_absolute_difference_in_changes_between_members_as_percent_of_their_mean_size": 5.7}, "RPBE against r²SCAN": {"on_each_member's_sign": {"agree": 7, "disagree": 0}, "on_each_pair's_order": {"agree": 14, "disagree": 0, "too_close_to_tell": 7}, "mean_difference": -0.357, "mean_absolute_difference_as_percent_of_the_mean_size": 13.1, "mean_absolute_difference_in_changes_between_members_as_percent_of_their_mean_size": 23.8}}}]}